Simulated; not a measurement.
{"series": "Adsorption of water and the alcohols, ROH, on bare wurtzite ZnO(10-10)", "what_changes": "the group R", "about": "These values are gathered from the members' own records, and the series may have further members that aren't given here. A pair of members is compared in the methods that have both. The methods disagree on it if two put it in opposite orders, each by more than any stated margin, and it's otherwise too close to tell if one is within that margin. Signs are counted likewise. A percentage is null where the mean size is within the margin. Agreement between methods doesn't show that they're right.", "quantities": [{"quantity": "adsorption energy, in eV", "methods_and_checks": ["Plane-wave PAW DFT, with one adsorbate in a periodic slab's cell. A learned potential proposed the poses, r²SCAN+rVV10 relaxed the best, and the other functionals took its lowest structure, which they relaxed again on metals and left as it was elsewhere, so another form may be lower in them. Each value is for the lowest structure found in which the adsorbate stays whole, counted from the clean slab and the free adsorbate, and is negative for binding. A member that reacted in every start, or in effect in its lowest structure, is missing. Reactions weren't searched for and no barrier was calculated, so a member with no remark on a lower product may be only metastable too. Members can also differ in their cell, as each one's coverage shows, and unlike surfaces in their slab's thickness and in how fully they're ended."], "members": [{"member": "H2O", "note": "0.7 per nm²; O bonded to the surface's Zn at 2.03 Å, hydrogen-bonded", "r²SCAN+rVV10": -1.28, "rev-vdW-DF2": -1.14, "RPBE-D3": -1.14, "HSE06-D3": -1.19, "ωB97M-V": -1.22}, {"member": "MeOH", "note": "0.7 per nm²; O bonded to the surface's Zn at 2.03 Å, hydrogen-bonded", "r²SCAN+rVV10": -1.44, "rev-vdW-DF2": -1.28, "RPBE-D3": -1.32, "HSE06-D3": -1.35, "ωB97M-V": -1.39}, {"member": "EtOH", "note": "0.7 per nm²; O bonded to the surface's Zn at 2.02 Å, hydrogen-bonded", "r²SCAN+rVV10": -1.57, "rev-vdW-DF2": -1.37, "RPBE-D3": -1.46, "HSE06-D3": -1.49, "ωB97M-V": -1.53}, {"member": "iPrOH", "note": "0.7 per nm²; O bonded to the surface's Zn at 2.02 Å, hydrogen-bonded", "r²SCAN+rVV10": -1.64, "rev-vdW-DF2": -1.44, "RPBE-D3": -1.52, "HSE06-D3": -1.57, "ωB97M-V": -1.6}], "agreement": {"margin": 0.05, "all methods": {"on_each_member's_sign": {"agree": 4, "disagree": 0}, "on_each_pair's_order": {"agree": 6, "disagree": 0}}, "rev-vdW-DF2 against r²SCAN+rVV10": {"on_each_member's_sign": {"agree": 4, "disagree": 0}, "on_each_pair's_order": {"agree": 6, "disagree": 0}, "mean_difference": 0.175, "mean_absolute_difference_as_percent_of_the_mean_size": 11.8, "mean_absolute_difference_in_changes_between_members_as_percent_of_their_mean_size": 18.2}, "RPBE-D3 against r²SCAN+rVV10": {"on_each_member's_sign": {"agree": 4, "disagree": 0}, "on_each_pair's_order": {"agree": 6, "disagree": 0}, "mean_difference": 0.122, "mean_absolute_difference_as_percent_of_the_mean_size": 8.3, "mean_absolute_difference_in_changes_between_members_as_percent_of_their_mean_size": 7.4}, "HSE06-D3 against r²SCAN+rVV10": {"on_each_member's_sign": {"agree": 4, "disagree": 0}, "on_each_pair's_order": {"agree": 6, "disagree": 0}, "mean_difference": 0.0825, "mean_absolute_difference_as_percent_of_the_mean_size": 5.6, "mean_absolute_difference_in_changes_between_members_as_percent_of_their_mean_size": 5.8}, "ωB97M-V against r²SCAN+rVV10": {"on_each_member's_sign": {"agree": 4, "disagree": 0}, "on_each_pair's_order": {"agree": 6, "disagree": 0}, "mean_difference": 0.0475, "mean_absolute_difference_as_percent_of_the_mean_size": 3.2, "mean_absolute_difference_in_changes_between_members_as_percent_of_their_mean_size": 5.8}}}]}